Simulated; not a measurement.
{"formula": "Sr3EuHf4O12", "space_group": "Pm", "property": "magnetic ground state among collinear orders", "method": {"name": "r²SCAN", "program": "dft", "known_error": "On compounds whose moments are Eu's in our tests, it told rightly whether a magnet has a net moment or is an antiferromagnet in 40 of 65, gave a net moment to 25 of the 51 antiferromagnets, and gave moments to all 6 that have no magnetic order. Its competing phases and elements may have used any of our builds. Put on one zero, their energies agreed within 0.13 meV per atom in nine of ten, but about one magnetic run in fifty ended in another state."}, "notes": ["The moments are spins alone, and a site's is that within a sphere whose radius is about 0.4 of its atom's shortest bond.", "The values with spin–orbit coupling rest on a further run, with no atom moved and the spins started along c. All the others leave it out.", "r²SCAN can make the volume of a compound of divalent Eu 5% too small.", "r²SCAN puts europium's filled 4f states too high, so the real gap may be much wider than r²SCAN's.", "With spin–orbit coupling a gap in r²SCAN is usually too narrow, so it needn't be nearer the real one than the gap without."], "caution": "Some of these results are doubtful; see the notes after them.", "values": {"magnetic_order": "ferromagnetic", "kind_of_order_is_decided_in_this_method": false, "net_moment_μB_per_formula_unit": 7.0, "magnetisation_T": 0.3, "site_moments_μB": {"Eu": 6.73}, "with_spin_orbit": {"sizes_of_spin_moments_μB": {"Eu": 6.7}, "net_spin_moment_μB_per_formula_unit": 6.98}, "without_it_on_the_same_k_points": {"sizes_of_spin_moments_μB": {"Eu": 6.73}, "net_spin_moment_μB_per_formula_unit": 7.0}, "list_of_orders": [{"order": "spins opposed in none of the Eu–Eu pairs at 5.76 Å, none at 5.80 Å and all at 8.15 Å", "energy_meV_per_magnetic_atom": 0.0}, {"order": "parallel spins", "energy_meV_per_magnetic_atom": 0}, {"order": "spins opposed in none of the Eu–Eu pairs at 5.76 Å, all at 5.80 Å and all at 8.15 Å", "energy_meV_per_magnetic_atom": 0.5}, {"order": "spins opposed in none of the Eu–Eu pairs at 5.76 Å, all at 5.80 Å and none at 8.15 Å", "energy_meV_per_magnetic_atom": 0.6}, {"order": "spins opposed in all of the Eu–Eu pairs at 5.76 Å, all at 5.80 Å and all at 8.15 Å", "energy_meV_per_magnetic_atom": 1.4}]}, "structure": {"cell": {"a": 5.76, "b": 8.155, "c": 5.798, "beta": 90}, "sites": [["Sr", "1a", 0, 0, 0], ["Sr", "1a", 0.4879, 0, 0.5013], ["Sr", "1b", 0.5003, 0.5, 0.4451], ["Eu", "1b", 0.9853, 0.5, 0.9393], ["Hf", "2c", 0.4933, 0.2504, 0.9733], ["Hf", "2c", 0.9947, 0.2503, 0.4725], ["O", "1a", 0.5649, 0, 0.9591], ["O", "1a", 0.9232, 0, 0.4562], ["O", "1b", 0.0658, 0.5, 0.4925], ["O", "1b", 0.4181, 0.5, 0.9883], ["O", "2c", 0.212, 0.2118, 0.7555], ["O", "2c", 0.2784, 0.2129, 0.2571], ["O", "2c", 0.7125, 0.288, 0.6917], ["O", "2c", 0.778, 0.2897, 0.1898]], "relaxed_in": "r²SCAN", "starting_structure": "a guess, made by putting other elements into another crystal's structure, and relaxing or resizing it with learned potentials"}, "ground_state": {"method": "r²SCAN", "program": "dft", "energy_above_hull_meV_per_atom": 1}, "notes_on_the_results": {"notes": ["By their coarse meshes of k-points, the list's energies can be several meV off.", "The magnetic order is undecided, since the lowest states are too close to rank with confidence. One of them has opposed spins and no net moment, and the values are for another. The pairs that O bridges at over 140° are Eu–O–Eu at 5.76 Å (169°) and 5.80 Å (162°).", "This is the lowest state found from eight collinear starts. The list's distances and energies, per Eu, are from rougher runs with fewer k-points, on the structure relaxed from parallel spins. With the full k-points, and relaxed only where that promised a gain, the best other state lies within 0.1 meV per Eu of it. The list leaves out further states, from +0.6 up."]}}